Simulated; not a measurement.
{"property": "nucleation of a metal on a surface: a small cluster, flat against heaped", "metal": "Pd", "atoms": 6, "substrate": "monolayer MoS₂", "series": ["Pd clusters on monolayer MoS₂, by the number of atoms", "Clusters of 6 atoms on monolayer MoS₂, by the metal", "Clusters of 6 Pd atoms, by the substrate"], "slab": "It's one free-standing layer. Its cell has 48 atoms.", "method": "Plane-wave PAW DFT, with a dipole correction, a 2×2 k-mesh and 0.03 eV of Gaussian smearing, from which the energies are extrapolated to none. r²SCAN+rVV10 (cutoff 450 eV) chose the structures. PBEsol (420 eV) and rev-vdW-DF2 (420 eV) relaxed those again wherever they give a value, with no wider search. Each of these has its own lattice constant. HSE06+D3(BJ) (420 eV) gives single points on r²SCAN+rVV10's structures. In the DFT code each final energy had a search for lower electronic states with collinear spins, which doesn't try every magnetic order. There is no spin–orbit, zero-point or thermal term, and no vibrations were calculated. The free atom is in each method's lowest state, which needn't be the real atom's.", "search": "The learned potentials PET-MAD-S v1.6.0 and PET-OMat-S v1.0.0 (with D3) and a third one relaxed 530 random, grown and altered starts, and any that split or came within 4.3 Å of its periodic image was dropped. r²SCAN+rVV10 at 450 eV on a 1×1 k-mesh shifted off Γ began to relax 22 of their low structures, and went on with 7, of which 3 had the full settings. A potential also chose some of the relaxations' steps, but every structure here ends on DFT's own forces (at most 0.06 eV/Å, or 0.08 in the other relaxed methods).", "definitions": "A cluster is heaped if an atom sits on top of others, or stands over 1.2 Å above one and clearly further from the slab, so an upright one counts. Any other is called flat, and can be tilted, puckered or even three-dimensional. Either may be a saddle. One under which a bond of the slab has parted counts apart, as reacted. Reactions, alloying and defects weren't searched for. But for their difference, the energies are of the lower of flat and heaped, and a positive binding is a gain.", "known_errors": "This method missed our own marks against measurements. In r²SCAN+rVV10, dimers' binding on metals had a median error of 47% (0.09 eV; always guessing the measured median gives 34%), too strong in 6 of 14, with the right sign in 10 of 11 changes over 0.1 eV. Lone atoms' binding, nearly all on metals, had a median error of 26% (0.53 eV; always guessing the measured median gives 15%), too strong in 21 of 26, with the right sign in 48 of 62 changes over 0.1 eV. Whether the flat cluster of six is the lower gave the observed wetting in 50 of 59 pairs, and wrongly said 'wets' in 9 and 'does not wet' in 0, while guessing that metals alone are wetted gets 50. No nitride, silica or passivated face was among these. A search of twice the effort from another seed, on 25 random pairs of this sort, ended over 0.1 eV lower for 8 of 129 structures and as much higher for 1 (by at most 1.2 eV, or 11% of that one's binding against free atoms). It found 6 forms that the first hadn't, and missed 3. With a denser mesh (and a metal one layer thicker) or a wider sheet, the binding per atom of 12 clusters of four against free atoms moved by at most 0.09 eV (2%). Heaped less flat moved by at most 0.11 eV (10% of its mean size), but for one case whose new search missed the lowest heap, by 2.0 eV.", "doubts": ["Bulk Pd is magnetic in r²SCAN+rVV10, which the real metal isn't."], "energies_eV": {"heaped less flat, for the whole cluster (positive if flat is lower)": {"r²SCAN+rVV10": 0.09, "PBEsol": 0.06, "rev-vdW-DF2": 0.08, "HSE06+D3(BJ)": 0.13}, "binding per atom, against lone adatoms": {"r²SCAN+rVV10": 0.31, "PBEsol": 0.26, "rev-vdW-DF2": 0.29, "HSE06+D3(BJ)": 0.23}, "binding of the last atom, against a lone adatom": {"r²SCAN+rVV10": 0.51, "PBEsol": 0.38, "rev-vdW-DF2": 0.47}, "energy per atom over the bulk metal": {"r²SCAN+rVV10": 1.49, "PBEsol": 1.4, "rev-vdW-DF2": 1.4}, "binding per atom, against free atoms": {"r²SCAN+rVV10": 2.95, "PBEsol": 3.04, "rev-vdW-DF2": 2.63, "HSE06+D3(BJ)": 2.5}, "binding against two clusters, of 4 and 2 atoms": {"r²SCAN+rVV10": 0.8, "PBEsol": 0.58, "rev-vdW-DF2": 0.78, "HSE06+D3(BJ)": 0.53}, "binding against two clusters, of 3 and 3 atoms": {"r²SCAN+rVV10": 0.78, "PBEsol": 0.58, "rev-vdW-DF2": 0.77}}, "agreement_on_the_sign": {"heaped less flat, for the whole cluster (positive if flat is lower)": "all 4 DFT methods agree", "binding per atom, against lone adatoms": "all 4 DFT methods agree"}, "structures_in_r²SCAN+rVV10": {"surface_cell_ang": [[12.69, 0.0], [6.34, 10.99]], "flat": {"shape": "three-dimensional", "raised_atoms": 0, "distances_between_neighbours_ang": [2.76, 2.76, 2.76, 2.77, 2.77, 2.77, 2.78, 2.78, 2.78], "each_atom's_nearest_in_the_slab_ang": ["S 2.28, S 2.35, S 2.39", "S 2.26", "S 2.26", "S 2.28, S 2.35, S 2.39", "S 2.26", "S 2.29, S 2.35, S 2.39"], "heights_over_the_clean_slab's_highest_atom_but_H_ang": [1.35, 2.13, 2.13, 1.35, 2.13, 1.35], "largest_move_of_a_slab_atom_but_H_ang": 0.12, "bader_charge_e": 0.5, "atoms'_Hirshfeld_moments_muB": [0.0, 0.0, 0.0, 0.0, 0.0, 0.0], "moment_of_the_cell_muB": 0.0, "highest_filled_and_lowest_empty_level_on_the_mesh_from_the_vacuum_eV": [-4.66, -3.86], "binding_within_the_cluster_lifted_off_and_frozen_eV": 9.8, "binding_of_that_frozen_cluster_to_the_slab_eV": 7.89, "distance_to_its_periodic_image_ang": 8.1, "atoms_from_its_middle_ang": ["Pd -3.07 0.00 -0.39", "Pd -0.80 -1.38 0.39", "Pd -0.79 1.38 0.39", "Pd 1.54 2.66 -0.39", "Pd 1.60 0.00 0.39", "Pd 1.54 -2.66 -0.39"], "nearest_slab_atoms_ang": ["S 1.62 0.80 -1.72", "S -0.11 -1.81 -1.72", "S -1.51 1.00 -1.72", "S 3.27 -1.81 -1.72", "S -0.07 3.74 -1.72", "S -3.20 -1.93 -1.72", "S 1.59 -4.66 -1.70", "S 3.24 3.70 -1.70", "S -4.83 0.95 -1.70", "Mo 1.59 -2.75 -3.27", "Mo 1.59 2.75 -3.27", "Mo -3.18 0.00 -3.27"]}, "heaped": {"shape": "three-dimensional", "raised_atoms": 1, "distances_between_neighbours_ang": [2.57, 2.61, 2.66, 2.71, 2.73, 2.85, 2.86, 3.0, 3.14, 3.24], "each_atom's_nearest_in_the_slab_ang": ["S 2.30, S 2.32, S 2.45", "S 2.30, S 2.39, S 2.39", "S 2.25", "S 2.24, S 2.53, S 2.56", "S 2.32, S 2.33, S 2.35", "S 3.64"], "heights_over_the_clean_slab's_highest_atom_but_H_ang": [1.4, 1.44, 2.04, 1.58, 1.38, 3.22], "largest_move_of_a_slab_atom_but_H_ang": 0.15, "bader_charge_e": 0.56, "atoms'_Hirshfeld_moments_muB": [0.0, 0.0, 0.0, 0.0, 0.0, 0.0], "moment_of_the_cell_muB": 0.0, "highest_filled_and_lowest_empty_level_on_the_mesh_from_the_vacuum_eV": [-4.64, -3.95], "binding_within_the_cluster_lifted_off_and_frozen_eV": 10.75, "binding_of_that_frozen_cluster_to_the_slab_eV": 6.85, "distance_to_its_periodic_image_ang": 7.3, "atoms_from_its_middle_ang": ["Pd -1.18 0.63 -0.44", "Pd 0.46 -2.04 -0.41", "Pd 0.45 2.70 0.20", "Pd -2.40 -1.94 -0.26", "Pd 2.18 0.70 -0.46", "Pd 0.50 -0.06 1.37"], "nearest_slab_atoms_ang": ["S -1.07 -1.16 -1.88", "S 0.53 1.71 -1.81", "S -2.74 1.67 -1.82", "S 2.24 -1.21 -1.77", "S 3.83 1.66 -1.79", "S 0.56 -3.98 -1.80", "S -2.63 -3.92 -1.83", "S -4.24 -1.13 -1.84", "Mo 2.17 0.70 -3.34", "Mo -1.06 0.73 -3.38", "Mo 0.58 -2.09 -3.37", "S -1.04 4.37 -1.85", "S 2.14 4.37 -1.84", "Mo -2.65 -2.07 -3.42"]}}, "states_in_HSE06+D3(BJ)": {"flat": {"moment_of_the_cell_muB": 0.0, "highest_filled_and_lowest_empty_level_on_the_mesh_from_the_vacuum_eV": [-5.04, -3.56]}, "heaped": {"moment_of_the_cell_muB": 0.0, "highest_filled_and_lowest_empty_level_on_the_mesh_from_the_vacuum_eV": [-4.9, -3.68]}, "clean slab": {"band_edges_from_the_vacuum_on_a_3x3_mesh_through_Gamma_eV": [-6.38, -4.23]}, "D3's_part_of_heaped_less_flat_which_can_jump_with_coordination_eV": 0.03}, "beyond_DFT": "A repeat in the RPA gave no value.", "lone_adatom": {"binding_against_the_free_atom_eV": {"r²SCAN+rVV10": 2.64, "PBEsol": 2.78, "rev-vdW-DF2": 2.34, "HSE06+D3(BJ)": 2.28}, "in_r²SCAN+rVV10": {"each_atom's_nearest_in_the_slab_ang": ["S 2.32, S 2.32, S 2.32"], "heights_over_the_clean_slab's_highest_atom_but_H_ang": [1.32], "largest_move_of_a_slab_atom_but_H_ang": 0.13, "bader_charge_e": 0.22, "atoms'_Hirshfeld_moments_muB": [0.0], "moment_of_the_cell_muB": 0.0, "highest_filled_and_lowest_empty_level_on_the_mesh_from_the_vacuum_eV": [-5.69, -3.92]}}, "free_atom's_unpaired_electrons": {"r²SCAN+rVV10": 0.0, "PBEsol": 0.0, "rev-vdW-DF2": 0.0, "HSE06+D3(BJ)": 0.0}, "bulk_metal_cohesive_energy_eV": {"r²SCAN+rVV10": 4.44, "PBEsol": 4.44, "rev-vdW-DF2": 4.02}, "clean_slab_in_r²SCAN+rVV10": {"band_edges_from_the_vacuum_on_a_3x3_mesh_through_Gamma_eV": [-6.16, -4.39]}, "other_runs": "Those of the lone adatom, the clean slab and the other references are in this pair's record of two atoms, and each smaller cluster's in its own.", "run_times": ["relaxations with a learned potential, and not DFT, 5 runs (54 atoms): 1 to 33 s each on one shared H100.", "search for a cluster's structures on the learned potential PET-MAD-S v1.6.0 (54 atoms): 264 s on 8 vCPUs (AMD EPYC).", "search for a cluster's structures on the learned potential PET-OMat-S v1.0.0 (54 atoms): 223 s on 8 vCPUs (AMD EPYC).", "r²SCAN+rVV10 points of a first look at a cluster, in the DFT code, 10 runs (54 atoms): 74 to 249 s each on 8 vCPUs (AMD EPYC, AMD EPYC 9755, Intel Xeon).", "r²SCAN+rVV10 points of a first look at a cluster (first steps chosen on PET-MAD-S v1.6.0, corrected to them), in the DFT code, 7 runs (54 atoms): 71 to 239 s each on 8 vCPUs (AMD EPYC, Intel Xeon).", "r²SCAN+rVV10 points of a first look at a cluster (first steps chosen on PET-OMat-S v1.0.0, corrected to them), in the DFT code, 5 runs (54 atoms): 115 to 223 s each on 8 vCPUs (AMD EPYC, AMD EPYC 9755, Intel Xeon).", "r²SCAN+rVV10 points that relax a cluster (first steps chosen on PET-OMat-S v1.0.0, corrected to them), in the DFT code, 2 runs (54 atoms): 58 to 104 s each on 8 vCPUs (Intel Xeon).", "r²SCAN+rVV10 points that relax a cluster, in the DFT code, 4 runs (54 atoms): 34 to 82 s each on 8 vCPUs (AMD EPYC, AMD EPYC 9755, Intel Xeon).", "r²SCAN+rVV10 points that relax a cluster (first steps chosen on PET-MAD-S v1.6.0, corrected to them), in the DFT code (54 atoms): 154 s on 8 vCPUs (Intel Xeon).", "r²SCAN+rVV10 points that relax a cluster, with the search for lower states (first steps chosen on PET-OMat-S v1.0.0, corrected to them), in the DFT code (54 atoms): 176 s on 16 vCPUs (AMD EPYC).", "r²SCAN+rVV10 points that relax a cluster, with the search for lower states, in the DFT code, 2 runs (54 atoms): 274 to 307 s each on 16 vCPUs (AMD EPYC, Intel Xeon 6975P-C).", "PBEsol points that relax a cluster, with the search for lower states (first steps chosen on PET-OMat-S v1.0.0, corrected to them), in the DFT code (54 atoms): 103 s on 16 vCPUs (AMD EPYC).", "rev-vdW-DF2 points that relax a cluster, with the search for lower states (first steps chosen on PET-OMat-S v1.0.0, corrected to them), in the DFT code (54 atoms): 533 s on 16 vCPUs (Intel Xeon).", "HSE06+D3(BJ) single point of a cluster on its slab, with the search for lower states, in the DFT code, 2 runs (54 atoms): 877 to 1,040 s each on 32 vCPUs (AMD EPYC 9755, Intel Xeon).", "r²SCAN+rVV10 single points of a cluster lifted off its slab, with the search for lower states, in the DFT code, 2 runs (6 atoms): 497 to 1,110 s each on 8 vCPUs (AMD EPYC 9755, Intel Xeon).", "PBEsol points that relax a cluster, with the search for lower states, in the DFT code (54 atoms): 101 s on 16 vCPUs (AMD EPYC).", "rev-vdW-DF2 points that relax a cluster, with the search for lower states, in the DFT code (54 atoms): 174 s on 16 vCPUs (Intel Xeon).", "RPA single points on PBEsol's orbitals in the DFT code, with no result as it passed its time limit: 7,204 s on one H100.", "RPA single points on PBEsol's orbitals in the DFT code, with no result as it ran out of memory: 55 s on 4 vCPUs (Intel Xeon)."]}